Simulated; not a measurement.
{"title": "Ordered monolayers of R–SH (R = phenyl) on bare rutile SnO₂(110)", "method": "Plane-wave PAW DFT in VASP 6.6.1, at 0 K with no vibrations. rev-vdW-DF2 relaxed the structures, and r²SCAN+rVV10, optB88-vdW and BEEF-vdW are single points on those. The three vdW-DFs use VASP's recommended PAW datasets at 500 eV, and r²SCAN+rVV10 harder ones at 600 eV. The single points have real-space projectors, a dipole correction and on a metal a finer mesh of k-points than the relaxations. Smearing is Gaussian, of 0.15 eV on a metal and otherwise 0.03, and energies are extrapolated to none. At each density, rigid molecules with extended chains were packed from random starts, the learned potential PET-MAD-S with D3 relaxed and varied the best of those, and DFT relaxed the lowest few. The free molecule is the lowest of up to four conformers, with its chain extended. A second search on the potential began from the lowest arrangements of the heads and their protons that it had found with ethyl tails.", "known_errors": "This kind of calculation missed our marks against measured monolayers, each of which was compared at its measured density, or else at the one with the lowest energy per molecule. For 33 layers the change of work function was off by 0.5 to 0.6 eV (69 to 87%, by the functional), mostly too negative, which is about as poor as guessing one value. Only 8 of those were measured from a clean face, and there rev-vdW-DF2 was off by 0.4 eV (56%). The tilts of 22 were off by 23° (109%), mostly too large. The thicknesses of 13 were off by 18%, and the densities of 18 by 19%, both mostly too small. The energies are unchecked. A second, harder search of 55 random layers found a packing over 0.1 eV lower for 3 of them, by up to 0.3 eV (16%). It moved their changes of work function, which depend strongly on the packing, by about 0.14 eV (12%) on average, and by up to 1.6 eV. Finer k-points moved 16 layers' energies by at most 0.02 eV (0.3% on average). The layer is a perfect crystal with at most three molecules in its cell, on a flat face. So small a cell can space the heads unevenly, which overstates a layer's crowding. A real layer has disordered chains, domains and pinholes, and may rebuild the face, as thiolates do on Cu, Ag and Au by binding adatoms. The search started from the stated form of the head, with acidic protons free to move, so another form may be lower. No barrier to forming the layer, or to its falling apart, was calculated. The energies leave out the entropy that a gas loses on binding, and any solvent, so they don't by themselves say which density forms. ", "face": {"name": "bare rutile SnO₂(110)", "made": "The slab was cut from the bulk crystal, with 4 trilayers, of which the lowest 2 are held. Its back is bare and relaxed. It keeps the lattice constants of r²SCAN+rVV10, and was relaxed again in each layer's own cell.", "caveat": "Binding on this face changes with the number of layers. On the bare slab, split water is bound about 0.1 eV (6%) more weakly than with five or six."}, "molecule": {"formula": "C₆H₆S", "smiles": "Sc1ccccc1", "R": "phenyl"}, "equation": "R–SH → RS* + H*", "notation": "* marks what is on the face, and a negative energy is downhill from the clean face and the gas. The H* is on one of the face's anions. A tilt is from the face's normal, and the thickness runs from the clean face's highest atom to each molecule's highest, both other than H, and is averaged over the cell's molecules. The change of work function is that of the vacuum level over the face, against that under the slab. It leaves out band bending.", "layers": [{"molecules_per_nm²": 4.66, "area_per_molecule_Å²": 21.5, "molecules_in_the_cell": 2, "k_points": "3×3", "energy_of_the_equation_per_molecule_eV": {"rev-vdW-DF2": -1.53, "r²SCAN+rVV10": -1.71, "optB88-vdW": -1.71, "BEEF-vdW": -0.96}, "energy_per_area_in_rev-vdW-DF2_eV_per_nm²": -7.1, "change_of_work_function_eV": {"rev-vdW-DF2": -2.3, "r²SCAN+rVV10": -2.16, "optB88-vdW": -2.3, "BEEF-vdW": -2.2}, "tilt_of_each_tail_degrees": [35, 35], "thickness_Å": 4.9, "each_molecule's_bonds_to_the_face_Å": ["S–Sn 2.60", "S–Sn 2.60"], "packings_relaxed_with_the_potential": 330, "DFT's_other_packings_above_it_eV_per_molecule": [0.09, 0.11], "doubts": ["Some of these results are doubtful; see the notes after them."], "notes_on_the_results": {"doubts": ["The layer closes the slab's gap, so electrons pass between the molecules and the slab. These functionals' gaps are too small, so the change of work function may be far off: for a thiol on SnO₂ that transfer made about 1 eV (40%) of it."]}}, {"molecules_per_nm²": 3.11, "area_per_molecule_Å²": 32.2, "molecules_in_the_cell": 2, "k_points": "2×3", "energy_of_the_equation_per_molecule_eV": {"rev-vdW-DF2": -2.02, "r²SCAN+rVV10": -2.25, "optB88-vdW": -2.19, "BEEF-vdW": -1.59}, "energy_per_area_in_rev-vdW-DF2_eV_per_nm²": -6.3, "change_of_work_function_eV": {"rev-vdW-DF2": -1.32, "r²SCAN+rVV10": -1.3, "optB88-vdW": -1.33, "BEEF-vdW": -1.24}, "tilt_of_each_tail_degrees": [39, 53], "thickness_Å": 4.1, "each_molecule's_bonds_to_the_face_Å": ["S–Sn 2.55", "S–Sn 2.51"], "packings_relaxed_with_the_potential": 345, "DFT's_other_packings_above_it_eV_per_molecule": [0.02, 0.05]}, {"molecules_per_nm²": 2.33, "area_per_molecule_Å²": 42.9, "molecules_in_the_cell": 1, "k_points": "3×3", "energy_of_the_equation_per_molecule_eV": {"rev-vdW-DF2": -2.28, "r²SCAN+rVV10": -2.55, "optB88-vdW": -2.47, "BEEF-vdW": -1.88}, "energy_per_area_in_rev-vdW-DF2_eV_per_nm²": -5.3, "change_of_work_function_eV": {"rev-vdW-DF2": -1.19, "r²SCAN+rVV10": -0.98, "optB88-vdW": -1.2, "BEEF-vdW": -1.08}, "tilt_of_each_tail_degrees": [59], "thickness_Å": 3.3, "each_molecule's_bonds_to_the_face_Å": ["S–Sn 2.52"], "packings_relaxed_with_the_potential": 161, "DFT's_other_packings_above_it_eV_per_molecule": [0.1, 0.15]}], "between_the_densities": {"molecules_per_nm²_with_the_lowest_energy_per_molecule": {"rev-vdW-DF2": 2.33, "r²SCAN+rVV10": 2.33, "optB88-vdW": 2.33, "BEEF-vdW": 2.33}, "one_density_is_within_0.05_eV_of_the_lowest_in_every_method": true, "energy_of_each_added_molecule_eV": {"from 2.33 to 3.11 per nm²": {"rev-vdW-DF2": -1.2, "r²SCAN+rVV10": -1.4, "optB88-vdW": -1.4, "BEEF-vdW": -0.7}, "from 3.11 to 4.66 per nm²": {"rev-vdW-DF2": -0.5, "r²SCAN+rVV10": -0.6, "optB88-vdW": -0.7, "BEEF-vdW": 0.3}}, "note": "An added molecule's energy is a small difference between two layers, which magnifies their errors several times."}, "structure_of_one_layer": {"molecules_per_nm²": 4.66, "cell_Å": [[5.242, 3.666, 0.0], [-3.845, 5.499, 0.0], [0.0, 0.0, 36.0]], "atoms_Å": ["O 0.70 4.58 1.00 held", "Sn 2.62 1.83 2.57 held", "Sn 2.01 5.50 2.16 held", "O 3.22 3.77 2.29 held", "O 0.80 7.23 2.29 held", "O 0.70 4.58 3.62 held", "O 2.62 1.83 4.56 held", "Sn 0.70 4.58 5.63 held", "Sn 1.31 0.92 5.90 held", "O 1.25 6.58 5.74 held", "O 2.76 4.42 5.75 held", "O 2.62 1.83 7.17 held", "O 0.69 4.58 7.82", "Sn 2.62 1.83 9.22", "Sn 2.00 5.50 9.16", "O 3.18 3.81 9.22", "O 0.83 7.19 9.22", "O 0.70 4.58 10.53", "O -1.22 7.34 11.28", "Sn 0.69 4.59 12.64", "Sn 1.32 0.93 12.55", "O 1.23 6.58 12.57", "O 2.77 4.42 12.61", "O 2.64 1.86 13.94", "O 3.32 6.41 1.00 held", "Sn 5.24 3.67 2.57 held", "Sn -0.61 3.67 2.16 held", "O 0.59 1.94 2.29 held", "O -1.82 5.39 2.29 held", "O 3.32 6.41 3.62 held", "O 5.24 3.67 4.56 held", "Sn 3.32 6.42 5.63 held", "Sn 3.93 2.75 5.90 held", "O -1.37 4.74 5.74 held", "O 0.14 2.59 5.75 held", "O 5.24 3.67 7.17 held", "O 3.32 6.42 7.82", "Sn 5.24 3.67 9.22", "Sn -0.62 3.67 9.16", "O 0.56 1.98 9.22", "O -1.79 5.35 9.22", "O 3.31 6.42 10.53", "O 1.40 9.18 11.28", "Sn 3.32 6.41 12.64", "Sn 3.94 2.76 12.55", "O -1.37 4.76 12.61", "O 0.13 2.57 12.57", "O 5.26 3.68 13.94", "S 0.67 3.88 15.14", "C 0.22 4.89 16.52", "C -0.86 5.77 16.46", "C -1.29 6.45 17.60", "C -0.66 6.23 18.83", "C 0.40 5.33 18.90", "C 0.85 4.66 17.75", "H -1.38 5.91 15.52", "H -2.14 7.13 17.53", "H -1.00 6.75 19.72", "H 0.90 5.14 19.85", "H 1.69 3.96 17.82", "S -2.60 2.97 15.14", "C -1.81 2.22 16.52", "C -1.35 0.89 16.47", "C -0.86 0.26 17.61", "C -0.86 0.94 18.84", "C -1.34 2.24 18.90", "C -1.81 2.89 17.75", "H -1.39 0.36 15.52", "H -0.51 -0.77 17.54", "H -0.48 0.44 19.73", "H -1.35 2.78 19.85", "H -2.18 3.91 17.82", "H 2.20 2.48 14.59", "H 5.70 3.05 14.59"]}, "run_times": ["rev-vdW-DF2 relaxation of a molecule in VASP, with the learned potential PET-MAD-S choosing the steps (13 atoms): 258 s on 32 vCPUs (AMD EPYC).", "single points of a molecule in VASP, in rev-vdW-DF2, optB88-vdW, BEEF-vdW (13 atoms): 193 s on 32 vCPUs (AMD EPYC).", "single points of a molecule in VASP, in r²SCAN+rVV10 (13 atoms): 223 s on 32 vCPUs (AMD EPYC).", "search over packings with the learned potential PET-MAD-S and D3, 12 runs (66 to 98 atoms): 231 to 1,049 s each on 32 vCPUs (AMD EPYC, Intel Xeon).", "rev-vdW-DF2 relaxation in VASP, with the learned potential PET-MAD-S choosing the steps, 12 runs (61 to 98 atoms): 424 to 1,043 s each on 32 vCPUs (AMD EPYC, Intel Xeon).", "rev-vdW-DF2 relaxation in VASP, with the learned potential PET-MAD-S choosing the steps, 4 runs (48 atoms): 499 to 845 s each on 16 vCPUs (AMD EPYC, Intel Xeon).", "single points in VASP, in rev-vdW-DF2, optB88-vdW, BEEF-vdW, 4 runs (61 to 98 atoms): 501 to 1,504 s each on 32 vCPUs (AMD EPYC).", "single points in VASP, in r²SCAN+rVV10, 6 runs (48 to 98 atoms): 1,129 to 1,987 s each on 32 vCPUs (AMD EPYC, Intel Xeon).", "single points in VASP, in rev-vdW-DF2, with spin, 3 runs (61 to 98 atoms): 348 to 824 s each on 32 vCPUs (AMD EPYC, Intel Xeon).", "single points in VASP, in rev-vdW-DF2, optB88-vdW, BEEF-vdW, 2 runs (48 atoms): 1,096 to 1,299 s each on 16 vCPUs (AMD EPYC, Intel Xeon).", "search over packings with the learned potential PET-MAD-S and D3, 6 runs (57 to 61 atoms): 161 to 310 s each on 16 vCPUs (AMD EPYC, Intel Xeon)."]}